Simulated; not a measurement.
{"film": "amorphous Ga–Zn oxide (Ga:Zn = 1:2)", "defect": "an added N₂ molecule", "series": "N₂ molecules in amorphous Ga–Zn oxide (Ga:Zn = 1:2), from site to site", "method": "Plane-wave PAW DFT in our DFT code, at the one k-point (¼, ¼, ¼) and at the film's own fixed lattice. r²SCAN found the structures, with the middle of a smooth cutoff at 330 eV in the searches and then at 540 eV. HSE06, DD-PBE0 and HISS are single points at those structures, at 510 eV. DD-PBE0 has 1/ε∞ = 0.302 of exact exchange, by the film's calculated ε∞, and HISS is a double range-separated hybrid. An even number of electrons was relaxed without spin, and then tested for a lower magnetic state in r²SCAN, but not in the hybrids. \"HSE06, relaxed\" is no single point, but has each structure converged again in HSE06. At each charge DFT relaxed starting structures about the site. Where a first round of those gave a form of the wanted sort, with an even number of electrons, a learned potential proposed more. The lowest form of that sort was taken, which needn't be the lowest in the cell. Where hops were searched, it then settled, step by step, into any lower minimum that it reaches with its charge kept, either over less than 0.2 eV or, if that minimum is no hop away, by a way no higher than its lowest hop. The film wasn't annealed about it. Only whole, neutral N₂ was searched. The first starts lay within about 3.5 Å of the chosen O, and were followed wherever they relaxed to. No dispersion correction was added, which would lower a molecule's energy in the film. Its turning and rattling are treated as harmonic vibrations, which is crude in a wide void. A formation energy counts from the free molecule at rest. The edges are from a 2×2×2 mesh through Γ. Electrons that spread over more than a quarter of the atoms are the band's, and give no value. Atoms' charges and spins, lengths and harmonic wavenumbers are r²SCAN's, the last with all but the defect's own atoms held. A free energy adds the ideal gases, those atoms' modes and an O₂'s spin states, less the chosen O's three modes for each O of the film that those atoms include or replace, and no other change in the film's vibrations or edges. To see whether the glass itself had relaxed, each of r²SCAN's forms was undone and relaxed, which can miss a gain. A form one hop away wasn't, and may include one. It's the end of a hop that was recorded, and others may end lower. In, Ga and Zn count as bonded to O, F or N within 2.65, 2.35 and 2.5 Å, and to Cl within 0.35 more. Two anions are bonded within 2.1 Å, or 2.3 with Cl. A metal's count of O leaves out an added O₂. Its bond to O is broken or made if it passes that length by 0.15 Å on both sides. Coordinates are in Å from the middle of the defect's anions, or from the O that has most of a lone hole, as are a form's distances to the chosen site and to other forms. The film's change leaves out any atom that is added or taken out, with its bonds.", "film's_making": "The film is modelled by 7 cubic, periodic and stoichiometric cells of 156 atoms, with no surface and no hydrogen of their own. A learned potential cooled each from a melt, at 30 K/ps from 1,900 to 700 K, at no pressure. Most compositions were cooled more slowly, but those like this one then tend to crystallise. 1 more of this film's cells was dropped for beginning to crystallise. r²SCAN relaxed the cells to zero pressure, though a cube keeps a shear stress of about 1 GPa, and aged them: it put a vacancy (neutral, and +2) or a proton at each O, or a hydride beside each metal atom, relaxed, undid that and relaxed again, and kept any form that was over 0.04 eV lower with no O–O or metal–metal bond. A wider search can still find lower ones. A sputtered or ALD film isn't made so, and its structure may differ.", "known_errors": "At 30 sites of ten such defects in three compositions, r²SCAN's search was repeated with up to twice the starts and other random shakes. Of their 55 forms, 51 kept their energy within 0.05 eV. The other four differed by 0.3 to 0.5 eV (20 to 35% of r²SCAN's mean gap), two each way, so a search can miss a lower form. In cells four times as large, relaxed again in r²SCAN at the lower cutoff and with no new search, 55 formation energies moved by 0.13 eV, and 39 levels by 0.12 (root mean squares; both about 9% of that gap). Those of charged added O, of two holes and of two trapped electrons moved by up to 0.5. At the same structures, 16 r²SCAN levels differed in VASP by 0.04 eV, and 47 formation energies by 0.08 (root mean squares; 3 and 6% of that gap).", "lab_check": "No energy or level of this defect in an amorphous film was compared with a measurement, so those and their trends with composition are unchecked.", "cell": {"atoms": "Ga24 Zn48 O84", "side_Å": 12.62, "film's_density_g/cm³": 5.14}, "site": "cell 7, site 93, an O that was chosen beside its cell's widest void", "cell's_gap_eV": {"r²SCAN": 1.58, "HSE06": 2.79, "DD-PBE0": 4.0, "HISS": 3.7, "HSE06, relaxed": 2.82}, "charges": [{"charge": "0", "starting_structures": "27", "it_is": "an N₂ molecule", "bonds": ["N–N at 1.097 Å"], "its_anions": [{"atom": "N", "its_metals_(and_how_many_O_each_has)": "Zn at 2.42 Å (4 O)", "Bader_charge_e": -0.11}, {"atom": "N", "its_metals_(and_how_many_O_each_has)": "none", "Bader_charge_e": 0.03}], "from_the_chosen_site_Å": 5.21, "film's_change": {"furthest_move": "O by 0.31 Å"}, "atoms_within_3.5_Å_xyz": "N 0.24 0.49 0.08; N -0.24 -0.49 -0.08; Zn -1.90 0.17 -1.86; Zn 2.09 0.55 1.64; O -1.94 -0.82 1.93; O 2.67 -0.93 0.47; O -0.40 -0.39 -2.82; O 0.46 0.67 2.86; O -2.26 1.84 -1.09; Ga -1.36 0.69 2.83; Zn 2.48 -1.58 -1.35; O -2.98 -1.14 -0.97; O 0.86 -2.77 -1.64; Zn 1.33 2.96 -0.80; O 0.68 2.33 -2.44; Zn -1.74 3.00 0.25", "its_own_atoms'_wavenumbers_cm⁻¹": [2357, 240, 228, 179, 126, 82], "formation_energy_eV": {"r²SCAN": 0.57, "HSE06": 0.99, "DD-PBE0": 0.96, "HISS": 0.91, "HSE06, relaxed": 0.97}, "to_add_for_a_free_energy_eV": {"against": "1 bar of N₂", "100 °C": 0.57}}], "note_on_the_runs": "A run of rough relaxations has up to four, with the time of all and the steps of the longest.", "run_times": ["rough r²SCAN relaxations of a search, in our DFT code, 8 runs (156 to 158 atoms): 77 to 1,198 s each on 4 vCPUs (AMD EPYC, Intel Xeon).", "relaxations with a learned potential, and not DFT (158 atoms): 7 s on one shared H100.", "r²SCAN relaxation and single point, in our DFT code (158 atoms): 240 s on 8 vCPUs (AMD EPYC).", "single points in HSE06, DD-PBE0, HISS, with the search for lower states, in our DFT code (158 atoms): 38 s on one H100.", "HSE06 relaxation and single point, in our DFT code (158 atoms): 24 s on one H100.", "r²SCAN force constants by finite differences, in our DFT code, 2 runs (156 to 158 atoms): 210 to 428 s each on 8 vCPUs (AMD EPYC).", "the molecule N₂ in each method, with its modes, in our DFT code (2 atoms): 148 s on 8 vCPUs (AMD EPYC).", "rough r²SCAN relaxations of a search, in our DFT code (156 atoms): 7 s on one H200.", "r²SCAN relaxation and single point, in our DFT code (156 atoms): 10 s on one H200.", "single points in HSE06, DD-PBE0, HISS, with the search for lower states, in our DFT code (156 atoms): 34 s on one H200.", "HSE06 relaxation and single point, in our DFT code (156 atoms): 20 s on one H200.", "single points in r²SCAN, HSE06, DD-PBE0, HISS, with the search for lower states, in our DFT code (156 atoms): 102 s on one H200.", "single points in HSE06, with the search for lower states, in our DFT code (156 atoms): 30 s on one H200."]}